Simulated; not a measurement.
{"film": "amorphous In–Zn oxide (In:Zn = 5:1)", "defect": "two H in an oxygen vacancy", "series": "Pairs of H in oxygen vacancies in amorphous In–Zn oxide (In:Zn = 5:1), from site to site", "method": "Plane-wave PAW DFT in our DFT code, at the one k-point (¼, ¼, ¼) and at the film's own fixed lattice. r²SCAN found the structures, with the middle of a smooth cutoff at 330 eV in the searches and then at 540 eV. HSE06, DD-PBE0 and HISS are single points at those structures, at 510 eV. DD-PBE0 has 1/ε∞ = 0.244 of exact exchange, by the film's calculated ε∞, and HISS is a double range-separated hybrid. An even number of electrons was relaxed without spin, and then tested for a lower magnetic state in r²SCAN, but in the hybrids only at saddles with a narrow gap. \"HSE06, relaxed\" is no single point, but has each structure converged again in HSE06. At each charge DFT relaxed starting structures about the site, and for a full shell that stayed there a learned potential proposed more. The lowest form at the site was taken, which needn't be the lowest in the cell. Where hops were searched, it then settled, step by step, into any lower minimum that it reaches with its electrons kept, either over less than 0.2 eV or, if that minimum is no hop away, by a way no higher than its lowest hop. Values are for the settled form unless they say otherwise. At charge 0 only forms with both H on metals were searched, and others may lie lower. At +2, which was searched less widely, the pair is H₂, or one H on metal with a hydroxyl near it. A hop moves an O or H by over 1.5 Å to another site, or changes what an H is bonded to. It keeps any trapped electrons at every minimum and saddle on its way, and in r²SCAN has a barrier back of at least 0.15 eV. Its barrier is r²SCAN's highest saddle over the start, with no zero-point energy or correction for images. Where it has several, those within 0.1 eV of that one were tested too, and some lower ones, as where its prefactor is large. Its rate adds the waiting time over any of them that lengthens the wait by a quarter or more in some method. An untested one may still be the slowest. A rate is along that one way, and counts no time in any minimum but the start. A hop's end may fall further. A single hop may be undone, so these aren't the activation energies of diffusion. Climbing-image nudged elastic bands (NEBs) ran towards the likeliest neighbouring minima. A saddle was sought at each hump, and any that converged was relaxed down both sides, until saddles, or NEBs with no hump, joined the two ends, or a few rounds had run. The lowest hops found are given, with each sort of end in turn. Rates are from harmonic transition-state theory with quantum modes and no thermal expansion, times Skodje and Truhlar's tunnelling factor for a parabolic barrier. A prefactor is one saddle's rate divided by exp(−barrier/kT), so it includes the zero-point energy, which the barrier leaves out. Every method's rate has r²SCAN's prefactor, in which any other mode within 15 cm⁻¹ of zero counts as 15. The modes are the whole cell's, at the lower cutoff. Structures and charges are r²SCAN's. In, Ga and Zn count as bonded to O within 2.65, 2.35 and 2.5 Å, and to H within 2.45, 2.2 and 2.25. A bond to O is broken or made if it passes that by 0.15 Å on both sides. Coordinates are in Å from the O, the vacant site, the H or the middle of two H.", "film's_making": "The film is modelled by 7 cubic, periodic and stoichiometric cells of 174 atoms, with no surface and no hydrogen of their own. A learned potential cooled each from a melt, at 30 K/ps from 1,900 to 700 K, at no pressure. Most compositions were cooled more slowly, but those like this one then tend to crystallise. 1 more of this film's cells was dropped for beginning to crystallise. r²SCAN relaxed the cells to zero pressure, though a cube keeps a shear stress of about 1 GPa, and aged them: it put a vacancy (neutral, and +2) or a proton at each O, or a hydride beside each metal atom, relaxed, undid that and relaxed again, and kept any form that was over 0.04 eV lower with no O–O or metal–metal bond. A wider search can still find lower ones. A sputtered or ALD film isn't made so, and its structure may differ.", "known_errors": "At 34 sites r²SCAN's search was repeated with twice the effort and another seed. Of their 50 lowest barriers, 37 stayed within 0.05 eV. The rest moved by a median of 24%, and three several-fold, mostly as the defect began in another form. At the full cutoff and with opposite finite differences, 12 hops' r²SCAN prefactors moved by 0.08 of a decade (root mean square; 20%), but the harmonic approximation itself wasn't tested. Converged again in cells eight times as large, in r²SCAN at the lower cutoff, 61 barriers moved by 0.10 eV (root mean square; 12% of their mean), and most where the defect rearranges the film widely. Nine more had saddles whose filled level lay over r²SCAN's conduction edge or within 0.3 eV of it, and at least four of those ionised. Even with their electrons kept at the defect, the nine fell by 25% on average (17% in HSE06 at those structures), and two by over 75%. At the same structures, 31 r²SCAN barriers differed in VASP by 0.05 eV (root mean square; 6%). Against the RPA at the same structures, 36 barriers of defects with H were on average 12% lower in r²SCAN, and 7 to 8% in HSE06 and DD-PBE0, while HISS's scattered by 12%. For 24 of bare vacancies, the root mean square difference was 5% in HSE06 and DD-PBE0, 10% in r²SCAN and 14% in HISS.", "lab_check": "We found no measured barrier or rate that is known to be this defect's, so these values are unchecked. Models of films' anneals and transistors' drift that were built on like calculations have missed their tests against measurements.", "cell": {"atoms": "In60 Zn12 O102", "side_Å": 13.24, "film's_density_g/cm³": 6.63}, "site": "cell 5, site 113 (In3), an O that was chosen at random, apart from its cell's others, but its defect then led to a lower form of the cell, in which it needn't be a typical one", "charges": [{"charge": "0", "start": {"vacant_O_site_in_the_perfect_film": {"its_metals_(and_how_many_O_each_has)": "In at 2.04 Å (5 O), In at 2.07 Å (6 O), In at 2.11 Å (5 O)", "Bader_charge_e": -1.26, "electron's_potential_energy_over_the_mean_at_O_eV": 0.34}, "hydrogen_is": "two H on metals", "hydrogen": [{"nearest_O_Å": 2.564, "its_metals": "In at 1.85 Å (4 O), In at 2.12 Å (5 O), In at 2.25 Å (5 O)", "other_H_Å": 2.885, "Bader_charge_e": -0.46}, {"nearest_O_Å": 2.632, "its_metals": "In at 1.83 Å (4 O), Zn at 2.16 Å (4 O)", "other_H_Å": 2.885, "Bader_charge_e": -0.42}]}, "search": "91 relaxations at neighbouring places, 30 NEBs and 37 saddles", "ionising": "It can give electrons to the conduction band, as it becomes one H on metal and a hydroxyl. In r²SCAN the lowest such way found has its top 1.06 eV over the start. That is only an upper bound, and has no rate, since the band lies well over its true edge at this k-point.", "hops": [{"hop": "from two H on metals to one H on metal and a hydroxyl", "saddles_on_the_way": 1, "H_moves_Å": [2.38, 0.09], "film's_change": {"furthest_move": "In by 0.26 Å"}, "saddle": {"its_unstable_mode_moves_most": "H", "hydrogen": [{"nearest_O_Å": 1.473, "its_metals": "In at 1.90 Å (4 O), Zn at 2.19 Å (4 O), In at 2.29 Å (5 O)", "other_H_Å": 3.836, "Bader_charge_e": -0.07}, {"nearest_O_Å": 2.646, "its_metals": "In at 1.81 Å (4 O)", "other_H_Å": 3.836, "Bader_charge_e": -0.42}], "atoms_within_3.5_Å_of_the_moving_H_xyz": "H 0.00 0.00 0.00; O -0.50 -1.35 -0.29; In 0.30 1.66 0.88; Zn -1.99 -0.55 0.72; In 0.11 -0.66 -2.19; O 0.96 0.47 2.75; O 2.22 -0.86 -1.74; O -2.83 1.05 -0.32; Zn 0.51 -1.41 2.65; Zn 2.42 -1.90 -0.09; O -1.40 -0.88 2.65; In -1.53 2.18 -1.68; O -1.87 0.19 -2.58; O 1.45 -2.55 1.44; O -1.46 2.16 2.10; O -0.46 3.37 -0.32; O 3.34 -0.23 0.91", "imaginary_wavenumber_cm⁻¹": 987}, "end": {"hydrogen_is": "one H on metal and a hydroxyl", "hydrogen": [{"nearest_O_Å": 0.971, "next_O_Å": 2.13, "between_those_O_Å": 2.76, "nearest_O's_metals": "Zn at 2.05 Å (4 O), In at 2.22 Å (5 O), In at 2.37 Å (6 O)", "other_H_Å": 4.61, "Bader_charge_e": 0.54}, {"nearest_O_Å": 2.612, "its_metals": "In at 1.81 Å (4 O)", "other_H_Å": 4.61, "Bader_charge_e": -0.43}], "trapped_electrons": {"of_the_highest_filled_level": "In with 4 O has 21% (and gains 0.67 e), In with 5 O has 7% (and gains 0.24 e), In with 5 O has 7% (and gains 0.23 e)", "closest_of_those_metals": "In–In at 2.98 Å, against 3.10 in the perfect film"}}, "end_over_the_start_eV": {"r²SCAN": -0.35, "HSE06": -0.41, "DD-PBE0": -0.4, "HISS": -0.22}, "barrier_eV": {"r²SCAN": 0.73, "HSE06": 0.75, "DD-PBE0": 0.76, "HISS": 0.95, "HSE06, relaxed": 0.76}, "barrier's_range_across_methods": {"eV": 0.22, "percent_of_their_mean": 28}, "zero-point_change_eV": -0.08, "rates": {"100 °C": {"prefactor_THz": 510.0, "log10_of_the_rate_per_second": {"r²SCAN": 4.9, "HSE06": 4.5, "DD-PBE0": 4.5, "HISS": 1.9, "HSE06, relaxed": 4.4}, "range_in_decades": 3.0, "H's_rate_over_D's": 2.6}, "250 °C": {"prefactor_THz": 250.0, "log10_of_the_rate_per_second": {"r²SCAN": 7.4, "HSE06": 7.1, "DD-PBE0": 7.1, "HISS": 5.2, "HSE06, relaxed": 7.0}, "range_in_decades": 2.2, "H's_rate_over_D's": 1.9}, "400 °C": {"prefactor_THz": 190.0, "log10_of_the_rate_per_second": {"r²SCAN": 8.8, "HSE06": 8.6, "DD-PBE0": 8.6, "HISS": 7.2, "HSE06, relaxed": 8.5}, "range_in_decades": 1.7, "H's_rate_over_D's": 1.6}}, "notes": ["At the end, in r²SCAN, the highest filled level lies over the conduction edge or within 0.3 eV of it, so in a larger cell the band may take its electrons.", "At the end, relaxing in HSE06 led to another structure, with a move of 1.0 Å, so that has no value."]}, {"hop": "H moves among the metals", "saddles_on_the_way": 3, "H_moves_Å": [2.22, 2.14], "film's_change": {"furthest_move": "O by 1.68 Å", "move_over_0.5_Å": "5 O and 3 In", "bonds_broken": "6 In–O", "bonds_made": "4 In–O"}, "saddle": {"its_unstable_mode_moves_most": "H", "hydrogen": [{"nearest_O_Å": 2.279, "its_metals": "In at 1.75 Å (3 O), Zn at 1.81 Å (4 O), In at 2.44 Å (4 O)", "other_H_Å": 2.98, "Bader_charge_e": -0.4}, {"nearest_O_Å": 2.471, "its_metals": "In at 1.81 Å (3 O), Zn at 2.10 Å (4 O)", "other_H_Å": 2.98, "Bader_charge_e": -0.44}], "atoms_within_3.5_Å_of_the_moving_H_xyz": "H 0.00 0.00 0.00; In 1.58 0.74 0.15; Zn -1.03 -1.45 0.33; O -2.20 0.09 -0.59; In -0.97 1.27 -1.85; O 0.37 -2.35 -0.68; O 0.33 2.45 -0.69; O 1.74 -0.28 2.17; O -0.54 -1.69 2.31; H 2.63 0.52 -1.31; O -1.18 1.69 2.27; In 0.99 -1.54 -2.46; O -1.00 -0.65 -2.85; In -0.10 0.21 3.26; In -2.84 1.47 0.86; Zn 1.37 -2.21 2.25", "imaginary_wavenumber_cm⁻¹": 164}, "end": {"hydrogen_is": "two H on metals", "hydrogen": [{"nearest_O_Å": 2.331, "its_metals": "Zn at 1.76 Å (4 O), In at 1.77 Å (3 O)", "other_H_Å": 2.908, "Bader_charge_e": -0.41}, {"nearest_O_Å": 2.589, "its_metals": "In at 1.82 Å (3 O), In at 2.05 Å (5 O)", "other_H_Å": 2.908, "Bader_charge_e": -0.44}]}, "end_over_the_start_eV": {"r²SCAN": 0.67, "HSE06": 0.55, "DD-PBE0": 0.56, "HISS": 0.48, "HSE06, relaxed": 0.56}, "barrier_eV": {"r²SCAN": 0.88, "HSE06": 0.77, "DD-PBE0": 0.78, "HISS": 0.73, "HSE06, relaxed": 0.78}, "barrier's_range_across_methods": {"eV": 0.16, "percent_of_their_mean": 20}, "zero-point_change_eV": 0.02, "rates": {"100 °C": {"prefactor_THz": 4.3, "log10_of_the_rate_per_second": {"r²SCAN": 0.7, "HSE06": 2.2, "DD-PBE0": 2.1, "HISS": 2.8, "HSE06, relaxed": 2.1}, "range_in_decades": 2.1, "H's_rate_over_D's": 1.0}, "250 °C": {"prefactor_THz": 6.0, "log10_of_the_rate_per_second": {"r²SCAN": 4.3, "HSE06": 5.3, "DD-PBE0": 5.3, "HISS": 5.8, "HSE06, relaxed": 5.2}, "range_in_decades": 1.5, "H's_rate_over_D's": 1.0}, "400 °C": {"prefactor_THz": 7.0, "log10_of_the_rate_per_second": {"r²SCAN": 6.2, "HSE06": 7.1, "DD-PBE0": 7.0, "HISS": 7.4, "HSE06, relaxed": 7.0}, "range_in_decades": 1.2, "H's_rate_over_D's": 1.1}}}, {"hop": "from two H on metals to H₂", "saddles_on_the_way": 2, "H_moves_Å": [2.43, 0.55], "film's_change": {"furthest_move": "O by 1.47 Å", "move_over_0.5_Å": "2 O and 3 In", "bonds_broken": "6 In–O", "bonds_made": "3 In–O"}, "saddle": {"its_unstable_mode_moves_most": "H", "hydrogen": [{"nearest_O_Å": 2.611, "its_metals": "In at 1.93 Å (4 O), In at 2.45 Å (5 O)", "other_H_Å": 1.267, "Bader_charge_e": -0.21}, {"nearest_O_Å": 2.598, "its_metals": "Zn at 1.71 Å (4 O)", "other_H_Å": 1.267, "Bader_charge_e": -0.36}], "atoms_within_3.5_Å_of_the_moving_H_xyz": "H 0.00 0.00 0.00; H 1.11 0.35 -0.49; In -0.89 0.33 1.69; In -1.07 -1.89 -1.13; Zn 2.38 -0.72 -0.06; O 1.05 -2.21 -0.90; O -1.75 2.09 0.54; O 0.83 1.38 2.37; O -0.81 1.77 -2.18; In -2.85 0.80 -0.71; O 2.18 -1.48 1.79; O -1.69 -2.72 0.69; O -0.72 -0.88 -3.09; In 0.61 0.68 -3.20; In -0.43 3.26 -0.84; Zn 1.24 -3.13 0.81; O 1.43 3.16 0.19", "imaginary_wavenumber_cm⁻¹": 1165}, "end": {"hydrogen_is": "H₂", "hydrogen": [{"nearest_O_Å": 2.415, "its_metals": "Zn at 2.21 Å (4 O)", "other_H_Å": 0.751, "Bader_charge_e": -0.05}, {"nearest_O_Å": 2.302, "other_H_Å": 0.751, "Bader_charge_e": 0.02}], "trapped_electrons": {"of_the_highest_filled_level": "In with 4 O has 18% (and gains 0.62 e), In with 4 O has 7% (and gains 0.26 e), In with 5 O has 7% (and gains 0.26 e)", "closest_of_those_metals": "In–In at 3.00 Å, against 3.10 in the perfect film"}}, "end_over_the_start_eV": {"r²SCAN": -0.12, "HSE06": -0.2, "DD-PBE0": -0.18, "HISS": -0.12, "HSE06, relaxed": -0.19}, "barrier_eV": {"r²SCAN": 1.02, "HSE06": 1.02, "DD-PBE0": 1.04, "HISS": 1.12, "HSE06, relaxed": 1.04}, "barrier's_range_across_methods": {"eV": 0.1, "percent_of_their_mean": 10}, "zero-point_change_eV": -0.04, "rates": {"100 °C": {"prefactor_THz": 130.0, "log10_of_the_rate_per_second": {"HSE06": 0.3, "DD-PBE0": 0.1, "HISS": -1.0, "HSE06, relaxed": 0.1}, "range_in_decades": 1.3, "H's_rate_over_D's": 3.4}, "250 °C": {"prefactor_THz": 62.0, "log10_of_the_rate_per_second": {"HSE06": 3.9, "DD-PBE0": 3.8, "HISS": 3.0, "HSE06, relaxed": 3.8}, "range_in_decades": 1.0, "H's_rate_over_D's": 2.2}, "400 °C": {"prefactor_THz": 46.0, "log10_of_the_rate_per_second": {"HSE06": 6.0, "DD-PBE0": 5.9, "HISS": 5.3, "HSE06, relaxed": 5.9}, "range_in_decades": 0.7, "H's_rate_over_D's": 1.8}}, "notes": ["At the saddle, in r²SCAN, the highest filled level lies over the conduction edge or within 0.3 eV of it, so in a larger cell the band may take its electrons.", "At the end, in r²SCAN, the highest filled level lies over the conduction edge or within 0.3 eV of it, so in a larger cell the band may take its electrons."]}]}], "note_on_the_runs": "A run of rough relaxations has up to four, with the time of all and the steps of the longest.", "run_times": ["rough r²SCAN relaxations of a search, in our DFT code, 24 runs (175 atoms): 237 to 737 s each on 8 vCPUs (AMD EPYC).", "rough r²SCAN bands, with their saddles and descents, in our DFT code, 30 runs (175 atoms): 118 to 2,533 s each on 8 vCPUs (AMD EPYC, Intel Xeon).", "r²SCAN saddle search and single point, in our DFT code, 4 runs (175 atoms): 199 to 395 s each on 8 vCPUs (AMD EPYC).", "single points in HSE06, DD-PBE0, HISS, with the search for lower states, in our DFT code, 3 runs (175 atoms): 44 to 113 s each on one H100.", "HSE06 saddle search and single point, in our DFT code, 3 runs (175 atoms): 722 to 1,545 s each on 16 vCPUs (AMD EPYC, Intel Xeon).", "r²SCAN relaxation and single point, in our DFT code, 3 runs (175 atoms): 177 to 372 s each on 8 vCPUs (AMD EPYC, Intel Xeon).", "single points in HSE06, DD-PBE0, HISS, with the search for lower states, in our DFT code, 3 runs (175 atoms): 1,227 to 2,140 s each on 16 vCPUs (Intel Xeon).", "HSE06 relaxation and single point, in our DFT code (175 atoms): 3,145 s on 16 vCPUs (Intel Xeon).", "the whole cell's rough r²SCAN force constants, by finite differences, in our DFT code, 4 runs (175 atoms): 213 to 250 s each on one H100.", "HSE06 relaxation and single point, in our DFT code, 2 runs (175 atoms): 28 to 31 s each on one H100."]}